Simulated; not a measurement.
{"material": "Pnma GeS(100) on P-3m1 GeSb₄Te₇(0001)", "family": "junctions of semiconductors and insulators", "design": {"substrate": "GeSb4Te7", "film": "GeS", "fit": 1}, "method": "Our DFT code. r²SCAN+rVV10 with PAW at 480 eV and a dipole correction, on two stoichiometric slabs that meet at one interface, in vacuum. A metal's slab is about 12 Å thick, and another's about 18 to 22 Å, or less in the densest crystals. The learned potential PET-MAD, with D3, thins the strained film, relaxes each slab's far face, and searches the placings of a few stored endings. It moves a magnetic metal, and some other magnets, only as a whole, and those thin as a usual metal does. For up to three pairs of endings, DFT then relaxes up to 6 Å on each side of the interface, with the rest of the film rigid, and the same atoms of each slab alone. The values are those of the pair with the highest work of separation less the cost of its two cuts, which is the potential's less what the bare slabs gain in DFT. Band edges are the unstrained bulk crystals' in HSE06, plus spin–orbit shifts from r²SCAN in VASP where an element is as heavy as Cu (in a magnet, only with Se, Br, Te or I). They are lined up by the atoms' potentials in each slab's middle, and followed to the interface along any field there. Where a metal's carriers enter r²SCAN's own bands, they are read just behind the relaxed atoms. The crystals were relaxed once beforehand in VASP's r²SCAN+rVV10, and PET-MAD ranked their faces.", "check_against_measurements": {"summary": "The valence offsets were compared with published measurements on 103 pairs, whatever face was measured, and the conduction offsets on 40, many of them derived from measured gaps. They were 0.91 and 0.93 eV off (root mean square). Half of the valence offsets were within 0.38 eV, but 19 missed by over 1 eV, and the worst by 3.9 eV. Sorted afterwards, those with a face that is said to be made neutral by a partly filled plane, or with a warning of a field, did no better than predicting no change, and those with a gap of over 6 eV were about 1.2 eV off. The work and the dipole are unchecked. About a fifth of the library was added after this comparison: most of its magnets, ordered alloys and semimetals, every crystal of over 24 atoms, and those with Pr, Nd or a noble gas.", "properties": {"valence offset": {"bar": "missed, with a mean error in a change of 0.92 eV, against a bar of 0.35 and 1.76 for predicting no change", "least_change_taken_as_resolved": "0.95 eV"}, "conduction offset": {"bar": "missed, with a mean error in a change of 0.70 eV, against a bar of 0.35 and 1.42 for predicting no change", "least_change_taken_as_resolved": "0.95 eV"}}}, "no_result": "The band edges of bulk GeSb₄Te₇ couldn't be calculated, so no DFT was run on the interface. The electrons did not reach self-consistency.", "run_times": ["structure search with the learned potential PET-MAD and D3 (64 atoms): 121 s on 16 vCPUs (AMD EPYC).", "r²SCAN+rVV10 potentials and edges of a bulk crystal in our DFT code, 2 runs (8 to 12 atoms): 6 to 17 s each on 16 vCPUs (AMD EPYC, Intel Xeon).", "HSE06 band edges of a bulk crystal in our DFT code, 2 runs (8 to 12 atoms): 6 to 36 s each on 16 vCPUs (AMD EPYC)."]}